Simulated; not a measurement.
{"material": "R3m BaTiO₃(11-20) on Pm-3m Ca₃BiN(110)", "family": "junctions of semiconductors and insulators", "design": {"substrate": "Ca3BiN", "film": "BaTiO3 R3m", "fit": 1}, "method": "One abrupt interface between two stoichiometric slabs in vacuum, at 0 K, with the film strained to the substrate. Indices are on the axes of each space group's standard setting. Each crystal was relaxed beforehand in r²SCAN+rVV10 in VASP. The learned potential PET-MAD ranked its faces and endings, and with D3 chose the arrangement, and but for magnetic metals and some other magnets set the film's thinning and inner displacements and each slab's far face, which DFT holds as they are. r²SCAN+rVV10 in our DFT code (PAW, 480 eV, dipole correction) relaxed up to 6 Å on each side of the interface, and the same atoms of each slab alone, for up to three pairs of endings. The values are those of the pair with the highest work of separation less the cost of its two cuts, which is the potential's less what the bare slabs gain in DFT. Band edges are those of the unstrained bulk crystals in HSE06, plus any spin–orbit shift, lined up by the atoms' potentials in each slab's middle, and followed to the interface along any field there. The spin–orbit shifts of Ca₃BiN are HSE06's own, on that build. They're how far the whole zone's edges move, against the mean potential, when the coupling is turned on. The spin–orbit shifts of BaTiO₃ are from r²SCAN in VASP.", "check_against_measurements": {"summary": "The valence offsets were compared with published measurements on 103 pairs, whatever face was measured, and the conduction offsets on 40, many of them derived from measured gaps. They were 0.91 and 0.93 eV off (root mean square). Half of the valence offsets were within 0.38 eV, but 19 missed by over 1 eV, and the worst by 3.9 eV. Sorted afterwards, those with a face that is said to be made neutral by a partly filled plane, or with a warning of a field, did no better than predicting no change, and those with a gap of over 6 eV were about 1.2 eV off. The work and the dipole are unchecked. About a fifth of the library was added after this comparison: most of its magnets, ordered alloys and semimetals, every crystal of over 24 atoms, and those with Pr, Nd or a noble gas.", "properties": {"valence offset": {"bar": "missed, with a mean error in a change of 0.92 eV, against a bar of 0.35 and 1.76 for predicting no change", "least_change_taken_as_resolved": "0.95 eV"}, "conduction offset": {"bar": "missed, with a mean error in a change of 0.70 eV, against a bar of 0.35 and 1.42 for predicting no change", "least_change_taken_as_resolved": "0.95 eV"}}}, "warnings": ["Nothing tests how far the two crystals would react in time, or whether this interface could be grown. Other faces, endings or oxygen contents can give very different values."], "caution": "Some of these results are doubtful; see the notes after them.", "substrate": {"formula": "Ca3BiN", "space_group": "Pm-3m", "lattice_lengths_A": [4.877, 4.877, 4.877], "face": "(110)", "cells_in_the_ending": 1, "outer_planes_before_relaxing": "Ca, CaBiN at 1.7 Å (the cut goes through a plane of Ca₂, and leaves it partly filled, with Ca)", "on_the_relaxed_bare_face": "each element's outermost atom lies at a depth of 0.0 Å for Ca, 1.3 Å for Bi and 1.4 Å for N", "hse06_gap_eV": 0.6, "r2scan_rvv10_gap_without_spin_orbit_coupling_eV": 0.7, "spin_orbit_coupling_included": true, "bare_ionisation_energy_eV": 1.73, "bare_electron_affinity_eV": 1.13}, "film": {"formula": "BaTiO3", "space_group": "R3m", "lattice_lengths_A": [5.654, 5.654, 6.944], "face": "(11-20)", "cells_in_the_ending": 1, "outer_planes_before_relaxing": "O, BaTiO at 1.4 Å, O₂ at 2.8 Å (the cut goes through a plane of O₂, and leaves it partly filled, with O)", "on_the_relaxed_bare_face": "each element's outermost atom lies at a depth of 0.0 Å for O, 1.0 Å for Ba and 1.2 Å for Ti", "note": "The lattice lengths are the unstrained crystal's, and the bare levels the strained film's.", "hse06_gap_eV": 3.67, "r2scan_rvv10_gap_without_spin_orbit_coupling_eV": 2.6, "spin_orbit_coupling_included": true, "bare_ionisation_energy_eV": 7.08, "bare_electron_affinity_eV": 3.41}, "fit": "3 cells of BaTiO₃(11-20) on 2 of Ca₃BiN(110), with [0001] along [1-10], in 67.3 Å² and 175 atoms; the film is strained by −0.4% and −0.7% in the plane and +0.5% along its normal", "values": {"valence_offset_eV": null, "conduction_offset_eV": null, "work_of_separation_J_per_m2": 1.01, "shortest_distance_across_A": 2.22, "interface_dipole_eV": null, "alignment": null}, "standard_errors": {"valence_offset_eV": null, "conduction_offset_eV": null, "interface_dipole_eV": null}, "definitions": {"valence_offset_eV": "The film's valence edge less the substrate's.", "conduction_offset_eV": "The film's conduction edge less the substrate's.", "work_of_separation_J_per_m2": "The energy to part the interface into two relaxed slabs, with the film still strained.", "shortest_distance_across_A": "The shortest distance between an atom of the substrate and one of the film.", "interface_dipole_eV": "How far joining raises the film's levels against the substrate's, from where a common vacuum level puts them.", "standard_errors": "Rough allowances for tied endings, a field in a slab, charge in r²SCAN's bands or a semimetal's gap on the k-mesh. They aren't statistical, and leave out the method's own error."}, "search": ["the learned potential PET-MAD, with D3's dispersion, relaxed 32 placings, and has a work of separation of 1.14 J/m² for this one", "Ca₃BiN ends, before relaxing and in one cell of its face, in Ca, CaBiN at 1.7 Å (the cut goes through a plane of Ca₂, and leaves it partly filled, with Ca)", "BaTiO₃ ends, before relaxing and in one cell of its face, in O, BaTiO at 1.4 Å, O₂ at 2.8 Å (the cut goes through a plane of O₂, and leaves it partly filled, with O)"], "other_endings": [], "bonding": "shortest distance across 2.22 Å (O–Ca, the film's atom first); contacts within 1.17 times their covalent radii and 0.7 Å of both atoms' shortest: O–Ca 11.9 per nm² at 2.22–2.72 Å, Ba–Bi 1.5 per nm² at 4.14 Å", "structure": {"cell_A": [[0.0, 6.897, 0.0], [-9.754, 0.0, 0.0], [0.0, 0.0, 57.6]], "symbols": "Ca Ca Bi N Ca Ca Ca Bi N Ca Ca Ca Bi N Ca Ca Ca Bi N Ca Ca Ca Bi N Ca Ca Ca Bi N Ca Ca Ca Bi N Ca Ca Ca Bi N Ca Ca Ca Bi N Ca Ca Ca Bi N Ca Ca Ca Bi N Ca Ca Ca Bi N Ca Ca Ca Bi N Ca Ca Ca Bi N Ca O Ba Ti O O O Ba Ti O O O Ba Ti O O O Ba Ti O O O Ba Ti O O O Ba Ti O O O Ba Ti O O O Ba Ti O O O Ba Ti O O O Ba Ti O O O Ba Ti O O O Ba Ti O O O Ba Ti O O O Ba Ti O O O Ba Ti O O O Ba Ti O O O Ba Ti O O O Ba Ti O O O Ba Ti O O O Ba Ti O O O Ba Ti O O", "substrate_atoms": 70, "positions_from_the_learned_potential_A": [[-2.44, 5.34, 6.76], [-4.88, 3.28, 8.08], [-4.88, 6.81, 8.12], [-2.44, 3.6, 8.12], [-2.44, 1.62, 9.65], [-2.44, 5.09, 9.95], [-4.88, 0.01, 11.54], [-4.88, 3.4, 11.55], [-2.44, 0.01, 11.55], [-2.44, 5.17, 13.24], [-2.44, 1.72, 13.24], [-4.88, 3.45, 14.97], [-4.88, 0.0, 14.97], [-2.44, 3.45, 14.97], [-2.44, 1.72, 16.69], [-2.44, 5.17, 16.69], [-4.88, 0.0, 18.42], [-4.88, 3.45, 18.42], [-2.44, 0.0, 18.42], [-2.44, 5.17, 20.14], [-2.44, 1.72, 20.14], [-4.88, 3.45, 21.87], [-4.88, 0.0, 21.87], [-2.44, 3.45, 21.87], [-2.44, 1.72, 23.59], [-2.44, 5.17, 23.59], [-4.88, 0.02, 25.36], [-4.86, 3.43, 25.25], [-2.44, 0.0, 25.26], [-2.37, 5.07, 26.9], [-2.41, 1.63, 27.22], [-4.83, 3.28, 28.8], [-5.12, 0.06, 28.73], [-2.45, 3.59, 28.68], [-2.88, 5.46, 30.04], [-7.32, 5.34, 6.76], [-9.75, 3.28, 8.08], [-0.0, 6.81, 8.12], [-7.32, 3.6, 8.12], [-7.31, 1.62, 9.65], [-7.31, 5.09, 9.95], [-9.75, 0.01, 11.54], [-0.0, 3.4, 11.55], [-7.32, 0.01, 11.55], [-7.32, 5.17, 13.24], [-7.32, 1.72, 13.24], [0.0, 3.45, 14.97], [0.0, 0.0, 14.97], [-7.32, 3.45, 14.97], [-7.32, 1.72, 16.69], [-7.32, 5.17, 16.69], [0.0, 0.0, 18.42], [0.0, 3.45, 18.42], [-7.32, 0.0, 18.42], [-7.32, 5.17, 20.14], [-7.32, 1.72, 20.14], [0.0, 3.45, 21.87], [0.0, 0.0, 21.87], [-7.32, 3.45, 21.87], [-7.32, 1.72, 23.59], [-7.32, 5.17, 23.59], [-9.75, 0.01, 25.31], [-0.01, 3.4, 25.24], [-7.32, 6.89, 25.21], [-7.35, 5.1, 26.94], [-7.4, 1.64, 27.14], [-0.08, 3.29, 29.01], [-9.72, 6.77, 28.68], [-7.26, 3.44, 28.52], [-7.23, 4.68, 30.25], [-4.52, 3.86, 50.84], [-5.34, 1.56, 49.8], [-5.23, 4.82, 49.57], [-7.04, 3.99, 49.66], [-4.55, 3.92, 48.17], [-6.22, 6.28, 48.31], [-6.97, 3.83, 46.79], [-6.97, 0.29, 46.85], [-5.32, 1.61, 46.84], [-6.17, 6.21, 45.42], [-4.54, 3.91, 45.39], [-5.35, 1.53, 43.99], [-5.36, 4.91, 43.99], [-6.93, 3.91, 43.99], [-4.54, 3.91, 42.58], [-6.17, 6.21, 42.55], [-6.98, 3.83, 41.14], [-6.99, 0.32, 41.14], [-5.31, 1.61, 41.15], [-6.17, 6.21, 39.74], [-4.54, 3.91, 39.71], [-5.35, 1.53, 38.3], [-5.36, 4.91, 38.3], [-6.93, 3.91, 38.3], [-4.53, 3.88, 36.85], [-6.18, 6.2, 36.77], [-6.97, 3.86, 35.47], [-6.97, 0.36, 35.4], [-5.35, 1.61, 35.4], [-6.2, 6.24, 33.91], [-4.52, 3.89, 34.0], [-5.35, 1.6, 32.46], [-5.2, 4.96, 32.72], [-7.0, 3.97, 32.57], [-4.75, 4.11, 31.13], [-7.77, 1.56, 50.84], [-8.59, 6.15, 49.8], [-8.48, 2.52, 49.57], [-0.53, 1.69, 49.66], [-7.8, 1.62, 48.17], [-9.47, 3.98, 48.31], [-0.47, 1.54, 46.79], [-0.47, 4.89, 46.85], [-8.57, 6.2, 46.84], [-9.42, 3.91, 45.42], [-7.79, 1.61, 45.39], [-8.6, 6.13, 43.99], [-8.62, 2.61, 43.99], [-0.43, 1.61, 43.99], [-7.79, 1.61, 42.58], [-9.42, 3.91, 42.55], [-0.47, 1.53, 41.14], [-0.49, 4.91, 41.14], [-8.56, 6.21, 41.15], [-9.42, 3.91, 39.74], [-7.79, 1.61, 39.71], [-8.6, 6.13, 38.3], [-8.62, 2.61, 38.3], [-0.43, 1.61, 38.3], [-7.8, 1.61, 36.82], [-9.4, 3.9, 36.84], [-0.45, 1.58, 35.51], [-0.49, 5.0, 35.58], [-8.6, 6.22, 35.39], [-9.44, 3.95, 34.03], [-7.74, 1.58, 33.8], [-8.76, 6.27, 32.58], [-8.67, 2.92, 32.74], [-0.54, 1.6, 32.71], [-9.25, 3.72, 31.22], [-1.27, 6.15, 50.84], [-2.09, 3.85, 49.8], [-1.98, 0.22, 49.57], [-3.78, 6.29, 49.66], [-1.3, 6.22, 48.17], [-2.97, 1.69, 48.31], [-3.72, 6.13, 46.79], [-3.72, 2.59, 46.85], [-2.07, 3.91, 46.84], [-2.91, 1.61, 45.42], [-1.29, 6.21, 45.39], [-2.1, 3.83, 43.99], [-2.11, 0.32, 43.99], [-3.68, 6.21, 43.99], [-1.29, 6.21, 42.58], [-2.92, 1.61, 42.55], [-3.72, 6.13, 41.14], [-3.74, 2.61, 41.14], [-2.06, 3.91, 41.15], [-2.91, 1.61, 39.74], [-1.29, 6.21, 39.71], [-2.1, 3.83, 38.3], [-2.11, 0.32, 38.3], [-3.68, 6.21, 38.3], [-1.27, 6.17, 36.89], [-2.91, 1.57, 36.8], [-3.75, 6.15, 35.5], [-3.73, 2.63, 35.48], [-2.07, 3.88, 35.43], [-3.03, 1.65, 33.93], [-1.33, 6.2, 34.17], [-2.03, 3.78, 32.63], [-2.0, 0.3, 32.82], [-3.8, 6.27, 32.59], [-1.39, 6.14, 31.54]], "relaxed_positions_A": [[-2.44, 5.34, 6.76], [-4.88, 3.28, 8.08], [-4.88, 6.81, 8.12], [-2.44, 3.6, 8.12], [-2.44, 1.62, 9.65], [-2.44, 5.09, 9.95], [-4.88, 0.01, 11.54], [-4.88, 3.4, 11.55], [-2.44, 0.01, 11.55], [-2.44, 5.17, 13.24], [-2.44, 1.72, 13.24], [-4.88, 3.45, 14.97], [-4.88, 0.0, 14.97], [-2.44, 3.45, 14.97], [-2.44, 1.72, 16.69], [-2.44, 5.17, 16.69], [-4.88, 0.0, 18.42], [-4.88, 3.45, 18.42], [-2.44, 0.0, 18.42], [-2.44, 5.17, 20.14], [-2.44, 1.72, 20.14], [-4.88, 3.45, 21.87], [-4.88, 0.0, 21.87], [-2.44, 3.45, 21.87], [-2.44, 1.72, 23.59], [-2.44, 5.17, 23.59], [-4.88, 0.02, 25.35], [-4.87, 3.44, 25.27], [-2.45, 0.0, 25.3], [-2.37, 5.08, 26.93], [-2.41, 1.64, 27.23], [-4.84, 3.28, 28.81], [-5.13, 0.06, 28.72], [-2.45, 3.6, 28.72], [-2.92, 5.47, 30.11], [-7.32, 5.34, 6.76], [-9.75, 3.28, 8.08], [-0.0, 6.81, 8.12], [-7.32, 3.6, 8.12], [-7.31, 1.62, 9.65], [-7.31, 5.09, 9.95], [-9.75, 0.01, 11.54], [-0.0, 3.4, 11.55], [-7.32, 0.01, 11.55], [-7.32, 5.17, 13.24], [-7.32, 1.72, 13.24], [0.0, 3.45, 14.97], [0.0, 0.0, 14.97], [-7.32, 3.45, 14.97], [-7.32, 1.72, 16.69], [-7.32, 5.17, 16.69], [0.0, 0.0, 18.42], [0.0, 3.45, 18.42], [-7.32, 0.0, 18.42], [-7.32, 5.17, 20.14], [-7.32, 1.72, 20.14], [0.0, 3.45, 21.87], [0.0, 0.0, 21.87], [-7.32, 3.45, 21.87], [-7.32, 1.72, 23.59], [-7.32, 5.17, 23.59], [-9.76, 0.01, 25.29], [-0.01, 3.42, 25.25], [-7.33, 6.89, 25.24], [-7.36, 5.11, 26.96], [-7.39, 1.66, 27.12], [-0.07, 3.3, 29.04], [-9.7, 6.78, 28.67], [-7.27, 3.45, 28.53], [-7.21, 4.65, 30.29], [-4.5, 3.87, 50.86], [-5.33, 1.57, 49.82], [-5.21, 4.84, 49.59], [-7.02, 4.0, 49.68], [-4.54, 3.93, 48.18], [-6.21, 6.3, 48.33], [-6.96, 3.85, 46.81], [-6.96, 0.3, 46.87], [-5.3, 1.62, 46.86], [-6.15, 6.22, 45.44], [-4.53, 3.92, 45.41], [-5.33, 1.55, 44.01], [-5.35, 4.93, 44.01], [-6.92, 3.92, 44.01], [-4.52, 3.92, 42.6], [-6.15, 6.22, 42.57], [-6.96, 3.84, 41.16], [-6.97, 0.33, 41.16], [-5.29, 1.63, 41.16], [-6.15, 6.22, 39.76], [-4.53, 3.92, 39.73], [-5.33, 1.55, 38.32], [-5.35, 4.93, 38.32], [-6.92, 3.92, 38.32], [-4.52, 3.88, 36.88], [-6.15, 6.2, 36.8], [-6.94, 3.88, 35.49], [-6.94, 0.41, 35.45], [-5.34, 1.6, 35.42], [-6.18, 6.22, 33.89], [-4.49, 3.9, 34.01], [-5.32, 1.61, 32.55], [-5.19, 4.97, 32.74], [-6.98, 3.93, 32.61], [-4.78, 4.11, 31.13], [-7.75, 1.57, 50.86], [-8.58, 6.17, 49.82], [-8.46, 2.54, 49.59], [-0.52, 1.7, 49.68], [-7.79, 1.63, 48.18], [-9.46, 4.0, 48.33], [-0.46, 1.55, 46.81], [-0.45, 4.9, 46.87], [-8.55, 6.22, 46.86], [-9.4, 3.92, 45.44], [-7.78, 1.62, 45.41], [-8.59, 6.14, 44.01], [-8.6, 2.63, 44.01], [-0.41, 1.63, 44.01], [-7.77, 1.62, 42.6], [-9.4, 3.92, 42.57], [-0.46, 1.55, 41.16], [-0.47, 4.93, 41.16], [-8.54, 6.22, 41.16], [-9.4, 3.92, 39.76], [-7.78, 1.62, 39.73], [-8.59, 6.14, 38.32], [-8.6, 2.63, 38.32], [-0.41, 1.63, 38.32], [-7.78, 1.6, 36.84], [-9.38, 3.9, 36.88], [-0.43, 1.58, 35.53], [-0.45, 5.02, 35.6], [-8.6, 6.2, 35.43], [-9.42, 3.95, 34.05], [-7.73, 1.57, 33.86], [-8.7, 6.26, 32.63], [-8.65, 2.91, 32.76], [-0.51, 1.58, 32.74], [-9.23, 3.69, 31.23], [-1.25, 6.17, 50.86], [-2.08, 3.87, 49.82], [-1.96, 0.24, 49.59], [-3.77, 6.3, 49.68], [-1.29, 6.23, 48.18], [-2.95, 1.7, 48.33], [-3.71, 6.15, 46.81], [-3.71, 2.6, 46.87], [-2.05, 3.92, 46.86], [-2.9, 1.62, 45.44], [-1.27, 6.22, 45.41], [-2.08, 3.84, 44.01], [-2.1, 0.33, 44.01], [-3.67, 6.22, 44.01], [-1.27, 6.22, 42.6], [-2.9, 1.62, 42.57], [-3.71, 6.14, 41.16], [-3.72, 2.63, 41.16], [-2.04, 3.92, 41.16], [-2.9, 1.62, 39.76], [-1.27, 6.22, 39.73], [-2.08, 3.84, 38.32], [-2.1, 0.33, 38.32], [-3.67, 6.22, 38.32], [-1.26, 6.17, 36.93], [-2.89, 1.57, 36.83], [-3.74, 6.16, 35.52], [-3.68, 2.66, 35.51], [-2.07, 3.87, 35.45], [-3.0, 1.63, 33.95], [-1.32, 6.19, 34.19], [-2.01, 3.78, 32.65], [-1.96, 0.3, 32.84], [-3.77, 6.25, 32.58], [-1.37, 6.14, 31.54]], "largest_force_eV_per_A": 0.031}, "notes_on_the_results": {"warnings": ["Ca₃BiN's bare levels, and so the dipole, are those of its partly filled plane, and may be far from a real surface's. So may the line-up, where the crystals hardly bond.", "The slab of BaTiO₃ carries a field. The values are less sure for that.", "BaTiO₃'s bare levels, and so the dipole, are those of its partly filled plane, and may be far from a real surface's. So may the line-up, where the crystals hardly bond.", "The joined cell has rearranged, moving an atom of O in BaTiO₃ by 2.5 Å, and another search could end elsewhere.", "The comparison with measurements had no search of the whole zone, and took every spin–orbit shift from r²SCAN, so it doesn't test how the edges of Ca₃BiN are found here."], "why_null": "Values of valence_offset_eV, conduction_offset_eV, interface_dipole_eV and alignment that aren't known to be sound are left out."}, "run_times": ["structure search with the learned potential PET-MAD and D3 (175 atoms): 729 s on 16 vCPUs (Intel Xeon).", "r²SCAN+rVV10 potentials and edges of a bulk crystal in our DFT code, 2 runs (5 atoms): 5 to 8 s each on 16 vCPUs (AMD EPYC, Intel Xeon).", "HSE06 band edges of a bulk crystal in our DFT code, 2 runs (5 atoms): 6 to 7 s each on 16 vCPUs (AMD EPYC).", "r²SCAN+rVV10 relaxation of a slab in our DFT code, 3 runs (70 to 175 atoms): 48 to 593 s each on 16 vCPUs (AMD EPYC, Intel Xeon).", "r²SCAN+rVV10 single point of a slab in our DFT code, 3 runs (70 to 175 atoms): 36 to 223 s each on 16 vCPUs (AMD EPYC).", "HSE06 band edges of Ca₃BiN, at listed points and over the zone, in our DFT code (5 atoms): 8 s on 16 vCPUs (AMD EPYC).", "HSE06 band edges of Ca₃BiN over the zone, without and with spin–orbit coupling, each started from r²SCAN, in our DFT code (5 atoms): 58 s on 16 vCPUs (Intel Xeon).", "HSE06 band edges of BaTiO₃, at listed points and over the zone, in our DFT code (5 atoms): 9 s on 16 vCPUs (AMD EPYC)."]}